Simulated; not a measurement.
{"material": "I-42d SiO₂(001) on Fm-3m LuN(100)", "family": "junctions of semiconductors and insulators", "design": {"substrate": "LuN", "film": "SiO2 I-42d", "fit": 1}, "method": "One abrupt interface between two stoichiometric slabs in vacuum, at 0 K, with the film strained to the substrate. Indices are on the axes of each space group's standard setting. Each crystal was relaxed beforehand in r²SCAN+rVV10 in VASP. The learned potential PET-MAD ranked its faces and endings, and with D3 chose the arrangement, and but for magnetic metals and some other magnets set the film's thinning and inner displacements and each slab's far face, which DFT holds as they are. r²SCAN+rVV10 in our DFT code (PAW, 480 eV, dipole correction) relaxed up to 6 Å on each side of the interface, and the same atoms of each slab alone, for up to three pairs of endings. The values are those of the pair with the highest work of separation less the cost of its two cuts, which is the potential's less what the bare slabs gain in DFT. Band edges are those of the unstrained bulk crystals in HSE06, plus any spin–orbit shift from r²SCAN in VASP, lined up by the atoms' potentials in each slab's middle, and followed to the interface along any field there.", "check_against_measurements": {"summary": "The valence offsets were compared with published measurements on 103 pairs, whatever face was measured, and the conduction offsets on 40, many of them derived from measured gaps. They were 0.91 and 0.93 eV off (root mean square). Half of the valence offsets were within 0.38 eV, but 19 missed by over 1 eV, and the worst by 3.9 eV. Sorted afterwards, those with a face that is said to be made neutral by a partly filled plane, or with a warning of a field, did no better than predicting no change, and those with a gap of over 6 eV were about 1.2 eV off. The work and the dipole are unchecked. About a fifth of the library was added after this comparison: most of its magnets, ordered alloys and semimetals, every crystal of over 24 atoms, and those with Pr, Nd or a noble gas.", "properties": {"valence offset": {"bar": "missed, with a mean error in a change of 0.92 eV, against a bar of 0.35 and 1.76 for predicting no change", "least_change_taken_as_resolved": "0.95 eV"}, "conduction offset": {"bar": "missed, with a mean error in a change of 0.70 eV, against a bar of 0.35 and 1.42 for predicting no change", "least_change_taken_as_resolved": "0.95 eV"}}}, "known_limit": "Where our DFT code holds a lanthanide's 4f shell in the core, it uses pslibrary's PAW files with an added f projector. That projector was set by agreement with VASP, so a repeat in VASP isn't wholly independent. Our DFT code often warns that a k-mesh, which is shifted off Γ, lacks the crystal's symmetry. For 107 bulk crystals with that warning, the HSE06 gaps were within 0.1 eV of VASP's. Its effect on the slabs is untested.", "warnings": ["The 4f electrons of Lu are held in the core, as for a trivalent atom, by pslibrary's PAW files with an added f projector that was set by agreement with VASP.", "Nothing tests how far the two crystals would react in time, or whether this interface could be grown. Other faces, endings or oxygen contents can give very different values."], "caution": "Some of these results are doubtful; see the notes after them.", "substrate": {"formula": "LuN", "space_group": "Fm-3m", "lattice_lengths_A": [4.716, 4.716, 4.716], "face": "(100)", "cells_in_the_ending": 1, "outer_planes_before_relaxing": "LuN, LuN at 2.4 Å", "on_the_relaxed_bare_face": "each element's outermost atom lies at a depth of 0.0 Å for Lu and 0.0 Å for N", "hse06_gap_eV": 1.06, "r2scan_rvv10_gap_without_spin_orbit_coupling_eV": 0.58, "spin_orbit_coupling_included": true, "bare_ionisation_energy_eV": 3.95, "bare_electron_affinity_eV": 2.89}, "film": {"formula": "SiO2", "space_group": "I-42d", "lattice_lengths_A": [4.886, 4.886, 7.298], "face": "(001)", "cells_in_the_ending": 1, "outer_planes_before_relaxing": "O, Si at 0.9 Å, O₂ at 1.8 Å, Si at 2.7 Å (the cut goes through a plane of O₂, and leaves it partly filled, with O)", "on_the_relaxed_bare_face": "each element's outermost atom lies at a depth of 0.0 Å for O and 0.9 Å for Si", "note": "The lattice lengths are the unstrained crystal's, and the bare levels the strained film's.", "hse06_gap_eV": 7.83, "r2scan_rvv10_gap_without_spin_orbit_coupling_eV": 6.53, "spin_orbit_coupling_included": false, "bare_ionisation_energy_eV": 11.8, "bare_electron_affinity_eV": 3.97}, "fit": "1 cell of SiO₂(001) on 2 of LuN(100), with [100] along [001], in 22.2 Å² and 70 atoms; the film is strained by −3.5% and −3.5% in the plane and +1.9% along its normal", "values": {"valence_offset_eV": -3.49, "conduction_offset_eV": 3.28, "work_of_separation_J_per_m2": 3.07, "shortest_distance_across_A": 1.78, "interface_dipole_eV": 4.36, "alignment": "straddling (type I), with the lower conduction edge in LuN and the higher valence edge in LuN"}, "standard_errors": {}, "definitions": {"valence_offset_eV": "The film's valence edge less the substrate's.", "conduction_offset_eV": "The film's conduction edge less the substrate's.", "work_of_separation_J_per_m2": "The energy to part the interface into two relaxed slabs, with the film still strained.", "shortest_distance_across_A": "The shortest distance between an atom of the substrate and one of the film.", "interface_dipole_eV": "How far joining raises the film's levels against the substrate's, from where a common vacuum level puts them."}, "search": ["the learned potential PET-MAD, with D3's dispersion, relaxed 32 placings, and has a work of separation of 3.18 J/m² for this one", "LuN ends, before relaxing and in one cell of its face, in LuN, LuN at 2.4 Å", "SiO₂ ends, before relaxing and in one cell of its face, in O, Si at 0.9 Å, O₂ at 1.8 Å, Si at 2.7 Å (the cut goes through a plane of O₂, and leaves it partly filled, with O)"], "other_endings": [], "bonding": "shortest distance across 1.78 Å (Si–N, the film's atom first); contacts within 1.17 times their covalent radii and 0.7 Å of both atoms' shortest: Si–N 4.5 per nm² at 1.78 Å, O–Lu 9.0 per nm² at 2.08–2.32 Å", "structure": {"cell_A": [[3.335, 3.335, 0.0], [-3.335, 3.335, 0.0], [0.0, 0.0, 53.76]], "symbols": "Lu N Lu N Lu N Lu N Lu N Lu N Lu N Lu N Lu N Lu N Lu N Lu N Lu N Lu N Lu N Lu N Lu N Lu N Lu N Lu N O Si O O Si O O Si O O Si O O Si O O Si O O Si O O Si O O Si O O Si O", "substrate_atoms": 40, "positions_from_the_learned_potential_A": [[-1.67, 5.0, 6.64], [-3.33, 3.34, 6.64], [-3.33, 3.33, 8.94], [1.67, 1.67, 8.92], [1.67, 1.67, 11.28], [-0.0, 3.33, 11.28], [0.0, 0.0, 13.64], [1.67, 1.67, 13.64], [1.67, 1.67, 16.0], [0.0, 0.0, 16.0], [0.0, 0.0, 18.36], [1.67, 1.67, 18.36], [1.67, 1.67, 20.72], [0.0, 0.0, 20.72], [0.0, 0.0, 23.07], [1.67, 1.67, 23.07], [1.66, 1.66, 25.38], [-3.33, 3.34, 25.4], [-0.01, 6.63, 27.83], [1.7, 1.71, 27.98], [-1.67, 1.67, 6.64], [0.0, 3.34, 6.64], [0.0, 3.33, 8.94], [-1.67, 1.67, 8.92], [-1.67, 1.67, 11.28], [3.33, 3.33, 11.28], [0.0, 3.33, 13.64], [-1.67, 1.67, 13.64], [1.67, 5.0, 16.0], [0.0, 3.33, 16.0], [0.0, 3.33, 18.36], [1.67, 5.0, 18.36], [-1.67, 1.67, 20.72], [0.0, 3.33, 20.72], [0.0, 3.33, 23.07], [1.67, 5.0, 23.07], [1.67, 5.0, 25.43], [-0.0, 3.34, 25.45], [-0.02, 3.35, 27.78], [1.67, 4.98, 27.62], [-1.12, 2.46, 47.12], [-0.08, 2.82, 46.08], [0.97, 1.82, 45.43], [0.04, 4.2, 45.24], [-1.16, 4.88, 44.4], [2.63, 2.91, 43.68], [-1.62, 3.8, 43.29], [-2.97, 3.32, 42.54], [0.68, 5.37, 41.61], [-0.17, 1.2, 41.63], [-1.41, 1.6, 40.69], [-0.99, 2.86, 39.76], [1.51, 3.69, 39.76], [0.26, 3.27, 38.83], [0.68, 2.02, 37.9], [-0.16, 4.52, 37.9], [-1.41, 4.94, 36.97], [2.34, 2.86, 36.04], [-1.83, 3.69, 36.04], [-3.08, 3.27, 35.11], [0.72, 5.36, 34.19], [-0.16, 1.13, 34.12], [-1.35, 1.75, 33.24], [-0.79, 3.08, 32.54], [1.5, 4.15, 32.02], [0.07, 3.78, 31.4], [0.39, 2.92, 30.02], [-0.83, 4.97, 30.81], [1.31, 1.57, 29.73], [-2.87, 3.59, 29.84]], "relaxed_positions_A": [[-1.67, 5.0, 6.64], [-3.33, 3.34, 6.64], [-3.33, 3.33, 8.94], [1.67, 1.67, 8.92], [1.67, 1.67, 11.28], [0.0, 3.33, 11.28], [0.0, 0.0, 13.64], [1.67, 1.67, 13.64], [1.67, 1.67, 16.0], [0.0, 0.0, 16.0], [0.0, 0.0, 18.36], [1.67, 1.67, 18.36], [1.67, 1.67, 20.72], [0.0, 0.0, 20.72], [0.0, 0.0, 23.07], [1.67, 1.67, 23.07], [1.66, 1.66, 25.39], [-3.32, 3.34, 25.41], [-0.01, 6.63, 27.85], [1.7, 1.71, 28.01], [-1.67, 1.67, 6.64], [0.0, 3.34, 6.64], [0.0, 3.33, 8.94], [-1.67, 1.67, 8.92], [-1.67, 1.67, 11.28], [3.33, 3.33, 11.28], [0.0, 3.33, 13.64], [-1.67, 1.67, 13.64], [1.67, 5.0, 16.0], [0.0, 3.33, 16.0], [0.0, 3.33, 18.36], [1.67, 5.0, 18.36], [-1.67, 1.67, 20.72], [0.0, 3.33, 20.72], [0.0, 3.33, 23.07], [1.67, 5.0, 23.07], [1.67, 5.0, 25.45], [-0.0, 3.33, 25.46], [-0.01, 3.35, 27.79], [1.65, 4.98, 27.63], [-1.12, 2.45, 47.12], [-0.08, 2.82, 46.08], [0.97, 1.81, 45.43], [0.04, 4.19, 45.24], [-1.16, 4.88, 44.4], [2.63, 2.9, 43.68], [-1.62, 3.8, 43.29], [-2.97, 3.31, 42.55], [0.68, 5.37, 41.62], [-0.17, 1.19, 41.64], [-1.41, 1.6, 40.69], [-0.99, 2.85, 39.76], [1.51, 3.68, 39.76], [0.26, 3.27, 38.83], [0.68, 2.02, 37.9], [-0.16, 4.52, 37.9], [-1.41, 4.93, 36.97], [2.34, 2.85, 36.04], [-1.83, 3.68, 36.04], [-3.08, 3.27, 35.11], [0.72, 5.35, 34.2], [-0.16, 1.13, 34.12], [-1.35, 1.75, 33.24], [-0.78, 3.09, 32.57], [1.49, 4.15, 32.03], [0.06, 3.79, 31.4], [0.37, 2.91, 30.04], [-0.85, 4.98, 30.85], [1.31, 1.57, 29.74], [-2.89, 3.6, 29.85]], "largest_force_eV_per_A": 0.054}, "notes_on_the_results": {"warnings": ["SiO₂'s bare levels, and so the dipole, are those of its partly filled plane, and may be far from a real surface's. So may the line-up, where the crystals hardly bond.", "The joined cell has rearranged, moving an atom of O in SiO₂ by 1.6 Å, and another search could end elsewhere."]}, "run_times": ["structure search with the learned potential PET-MAD and D3 (70 atoms): 173 s on 16 vCPUs (AMD EPYC).", "r²SCAN+rVV10 potentials and edges of a bulk crystal in our DFT code (2 atoms): 7 s on 16 vCPUs (AMD EPYC).", "HSE06 band edges of a bulk crystal in our DFT code (2 atoms): 9 s on 16 vCPUs (AMD EPYC).", "r²SCAN+rVV10 potentials and edges of a bulk crystal in our DFT code (6 atoms): 6 s on 16 vCPUs (AMD EPYC).", "HSE06 band edges of a bulk crystal in our DFT code (6 atoms): 8 s on 16 vCPUs (AMD EPYC).", "r²SCAN+rVV10 relaxation of a slab in our DFT code, 2 runs (40 to 70 atoms): 82 to 857 s each on 16 vCPUs (Intel Xeon).", "r²SCAN+rVV10 single point of a slab in our DFT code, 2 runs (40 to 70 atoms): 88 to 274 s each on 16 vCPUs (Intel Xeon).", "r²SCAN+rVV10 relaxation of a slab in our DFT code (30 atoms): 52 s on 16 vCPUs (Intel Xeon).", "r²SCAN+rVV10 single point of a slab in our DFT code (30 atoms): 19 s on 16 vCPUs (Intel Xeon)."]}